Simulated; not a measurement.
{"formula": "PbHfF6", "space_group": "Cmme", "property": "phonon spectrum", "method": {"name": "harmonic phonons by finite displacements in r²SCAN", "program": "Our DFT code for the forces and phonopy 4.13 for the interpolation, with our own scripts for the force constants and sums", "known_error": "In our tests of r²SCAN, 11 of 136 crystals with a measured structure had an imaginary mode, and in 7 crystals whose lowest mode was at 20i to 73i cm⁻¹, VASP's lay within 9 cm⁻¹ of it."}, "notes": ["The force constants are from frozen waves at 6 distinct wavevectors, on a superlattice that is at least 10 Å across.", "The LO–TO splitting is from Born charges and ε∞ found by perturbation theory in our DFT code with r²SCAN.", "The zone's boundary is listed only where a wave doubles the cell.", "The dispersion's lines are in the reciprocal axes of the conventional cell, and run from Γ up to the wave that doubles the primitive cell. A point with * is interpolated, which is least sure for the lowest branches, and can make a real mode imaginary. At ζ = 0 the longitudinal modes have their shift for that direction.", "A negative frequency is an imaginary one.", "Wavevectors q are in the reciprocal axes of the conventional cell. After ≡ comes the shortest equivalent one.", "The vibrations are calculated without spin–orbit coupling, which can shift them with such heavy atoms.", "The remaining notes are on the crystal's structure and ground state.", "The gap of a halide in r²SCAN is typically 25 to 35% too narrow, by our tests.", "With spin–orbit coupling a gap in r²SCAN is usually too narrow, so it needn't be nearer the real one than the gap without."], "caution": "Some of these results are doubtful; see the notes after them.", "structure": {"cell": {"a": 7.497, "b": 11.19, "c": 5.331}, "sites": [["Pb", "4g", 0, 0.25, 0.4684], ["Hf", "4a", 0.25, 0, 0], ["F", "8m", 0, 0.0698, 0.16], ["F", "16o", 0.1874, 0.1276, 0.7448]], "relaxed_in": "r²SCAN", "starting_structure": "a guess, made by putting other elements into another crystal's structure, and relaxing or resizing it with learned potentials"}, "values": {"has_imaginary_modes": true, "most_imaginary_frequency_cm-1": -29, "most_imaginary_at": "Γ", "highest_frequency_cm-1": 575, "optical_frequencies_at_gamma_cm-1": [-29, 55, 59, 62, 67, 81, 93, 95, 125, 130, 137, 142, 152, 154, 164, 173, 175, 186, 187, 190, 197, 213, 215, 227, 254, 275, 281, 287, 288, 320, 344, 347, 357, 380, 389, 421, 424, 428, 435, 454, 456, 463, 470, 568, 568], "frequencies_at_zone_boundary_cm-1": {"q = (1, 0, 0) ≡ (0, 1, 0)": [37, 40, 48, 64, 67, 71, 74, 98, 102, 104, 104, 107, 109, 115, 123, 139, 152, 152, 167, 183, 184, 187, 188, 220, 232, 235, 241, 245, 274, 275, 297, 309, 315, 317, 337, 372, 377, 380, 405, 425, 435, 437, 446, 481, 513, 562, 564, 572], "q = (0, 0, 1/2)": [39, 40, 58, 66, 71, 72, 94, 101, 106, 108, 118, 124, 135, 142, 149, 159, 159, 167, 168, 174, 176, 177, 184, 193, 215, 216, 229, 237, 277, 288, 288, 309, 309, 321, 321, 382, 384, 387, 410, 414, 430, 437, 455, 483, 496, 554, 565, 571], "q = (1, 0, 1/2) ≡ (0, 1, 1/2)": [42, 45, 45, 46, 59, 64, 78, 83, 87, 93, 102, 108, 117, 137, 140, 143, 150, 161, 170, 175, 193, 197, 199, 213, 225, 226, 227, 232, 252, 294, 296, 298, 333, 338, 344, 363, 375, 391, 417, 426, 433, 454, 458, 464, 468, 527, 550, 566], "q = (1/2, 1/2, 0)": [44, 44, 52, 52, 57, 57, 84, 84, 89, 89, 114, 114, 127, 127, 138, 138, 168, 168, 172, 172, 198, 198, 203, 203, 232, 232, 252, 252, 270, 270, 284, 284, 320, 320, 367, 367, 384, 384, 418, 418, 439, 439, 458, 458, 508, 508, 570, 570], "q = (1/2, 1/2, 1/2)": [50, 50, 62, 62, 79, 79, 86, 86, 96, 96, 119, 119, 127, 127, 141, 141, 169, 169, 182, 182, 188, 188, 212, 212, 216, 216, 251, 251, 254, 254, 294, 294, 310, 310, 362, 362, 388, 388, 421, 421, 429, 429, 473, 473, 496, 496, 568, 568]}, "dispersion_cm-1": {"(ζ, 0, 0)": {"ζ = 0": [-29, 0, 0, 0, 55, 62, 67, 76, 81, 93, 95, 128, 130, 137, 142, 152, 154, 173, 175, 186, 187, 190, 197, 213, 215, 227, 254, 275, 281, 287, 287, 288, 320, 344, 347, 357, 380, 421, 424, 427, 428, 435, 454, 463, 470, 496, 567, 568], "ζ = 1/2*": [25, 27, 36, 69, 71, 72, 75, 85, 87, 92, 109, 115, 119, 132, 137, 151, 153, 165, 177, 177, 181, 200, 206, 217, 220, 241, 242, 261, 272, 281, 282, 294, 299, 326, 362, 371, 383, 387, 412, 426, 434, 436, 445, 472, 504, 506, 567, 572], "ζ = 1": [37, 40, 48, 64, 67, 71, 74, 98, 102, 104, 104, 107, 109, 115, 123, 139, 152, 152, 167, 183, 184, 187, 188, 220, 232, 235, 241, 245, 274, 275, 297, 309, 315, 317, 337, 372, 377, 380, 405, 425, 435, 437, 446, 481, 513, 562, 564, 572]}, "(0, ζ, 0)": {"ζ = 0": [-29, 0, 0, 0, 55, 59, 62, 67, 81, 93, 125, 130, 136, 137, 142, 152, 164, 172, 173, 175, 186, 187, 190, 197, 213, 215, 227, 254, 275, 281, 288, 311, 337, 344, 347, 357, 380, 389, 421, 428, 435, 454, 456, 463, 470, 562, 567, 568], "ζ = 1/2*": [17, 37, 44, 54, 57, 58, 64, 73, 90, 91, 111, 123, 123, 134, 136, 139, 158, 164, 170, 180, 181, 190, 192, 211, 218, 227, 232, 250, 277, 282, 286, 313, 324, 333, 341, 363, 381, 383, 413, 428, 432, 436, 452, 475, 498, 562, 567, 570], "ζ = 1": [37, 40, 48, 64, 67, 71, 74, 98, 102, 104, 104, 107, 109, 115, 123, 139, 152, 152, 167, 183, 184, 187, 188, 220, 232, 235, 241, 245, 274, 275, 297, 309, 315, 317, 337, 372, 377, 380, 405, 425, 435, 437, 446, 481, 513, 562, 564, 572]}, "(0, 0, ζ)": {"ζ = 0": [-29, 0, 0, 0, 55, 59, 62, 67, 81, 95, 119, 125, 130, 137, 142, 154, 164, 173, 175, 176, 187, 187, 190, 197, 213, 215, 227, 254, 275, 287, 288, 304, 320, 347, 357, 376, 380, 389, 421, 424, 428, 435, 456, 463, 470, 567, 568, 568], "ζ = 1/4*": [23, 39, 46, 50, 51, 60, 73, 94, 95, 95, 118, 134, 135, 136, 142, 145, 162, 170, 173, 173, 182, 191, 194, 202, 203, 215, 220, 251, 280, 282, 289, 308, 314, 329, 346, 375, 382, 388, 413, 424, 425, 436, 456, 475, 485, 560, 566, 572], "ζ = 1/2": [39, 40, 58, 66, 71, 72, 94, 101, 106, 108, 118, 124, 135, 142, 149, 159, 159, 167, 168, 174, 176, 177, 184, 193, 215, 216, 229, 237, 277, 288, 288, 309, 309, 321, 321, 382, 384, 387, 410, 414, 430, 437, 455, 483, 496, 554, 565, 571]}}, "density_of_states": {"bin_width_cm-1": 40, "percent_of_modes": [2, 12, 11, 9, 13, 9, 6, 7, 4, 6, 8, 5, 3, 2, 4], "percent_imaginary": 0.1}, "mean_frequency_cm-1": null, "zero_point_energy_meV_per_atom": null, "vibrational_entropy_J_per_K_mol_atoms": null, "isochoric_heat_capacity_J_per_K_mol_atoms": null}, "ground_state": {"method": "r²SCAN", "program": "our DFT code", "energy_above_hull_meV_per_atom": 0, "magnetic_order": "none"}, "notes_on_the_results": {"notes": ["There are imaginary modes at 1 of the 6 wavevectors that were calculated. The lowest calculated mode is 29i cm⁻¹ at Γ. It has 100% of its kinetic energy on F. F moves furthest. So the crystal would distort at 0 K, unless zero-point motion prevents it. Heat can make such a structure stable, which harmonic phonons can't show.", "The optical frequencies at Γ are without the shift of the longitudinal modes, which takes none above the highest.", "The sums over the modes don't count as values, since they need every mode to be real. With every imaginary mode taken as a real one of the same size, the sums over the zone give a mean frequency of 248 cm⁻¹, a zero-point energy of 46.1 meV per atom, and at 298 K an entropy of 28.1 and a heat capacity of 21.6 J/(K·mol of atoms)."]}, "run_times": {"this_property": ["Our DFT code, r²SCAN single point, 15 runs (16 atoms, 64 k-points): 21 to 46 s each on 4 vCPUs (Intel Xeon), summing to 9.9 min.", "Our DFT code, r²SCAN single point, 45 runs (32 atoms, 32 k-points): 10 to 37 s each on 16 vCPUs, summing to 17 min.", "Our DFT code, r²SCAN DFPT permittivity and Born charges with their ground state (16 atoms, 54 k-points, further k-points of its own for the field's response): 16 s on 16 vCPUs (Intel Xeon).", "phonopy, phonon spectrum and thermal properties from given force constants (16 atoms): 4 s on 4 vCPUs (AMD EPYC).", "phonopy, phonon density of states from given force constants (16 atoms): 3 s on 4 vCPUs (AMD EPYC).", "phonopy, phonon dispersion from given force constants (16 atoms): 1 s on 4 vCPUs (AMD EPYC).", "Together these used 5.3 vCPU-hours."]}}